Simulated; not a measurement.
{"title": "Ordered monolayers of R–NH₂ (R = octyl) on bare rutile SnO₂(110)", "method": "Plane-wave PAW DFT in VASP 6.6.1, at 0 K with no vibrations. rev-vdW-DF2 relaxed the structures, and r²SCAN+rVV10, optB88-vdW and BEEF-vdW are single points on those. The three vdW-DFs use VASP's recommended PAW datasets at 500 eV, and r²SCAN+rVV10 harder ones at 600 eV. The single points have real-space projectors, a dipole correction and on a metal a finer mesh of k-points than the relaxations. Smearing is Gaussian, of 0.15 eV on a metal and otherwise 0.03, and energies are extrapolated to none. At each density, rigid molecules with extended chains were packed from random starts, the learned potential PET-MAD-S with D3 relaxed and varied the best of those, and DFT relaxed the lowest few. The free molecule is the lowest of up to four conformers, with its chain extended. A second search on the potential began from the lowest arrangements of the heads and their protons that it had found with ethyl tails.", "known_errors": "This kind of calculation missed our marks against measured monolayers, each of which was compared at its measured density, or else at the one with the lowest energy per molecule. For 33 layers the change of work function was off by 0.5 to 0.6 eV (69 to 87%, by the functional), mostly too negative, which is about as poor as guessing one value. Only 8 of those were measured from a clean face, and there rev-vdW-DF2 was off by 0.4 eV (56%). The tilts of 22 were off by 23° (109%), mostly too large. The thicknesses of 13 were off by 18%, and the densities of 18 by 19%, both mostly too small. The energies are unchecked. A second, harder search of 55 random layers found a packing over 0.1 eV lower for 3 of them, by up to 0.3 eV (16%). It moved their changes of work function, which depend strongly on the packing, by about 0.14 eV (12%) on average, and by up to 1.6 eV. Finer k-points moved 16 layers' energies by at most 0.02 eV (0.3% on average). The layer is a perfect crystal with at most three molecules in its cell, on a flat face. So small a cell can space the heads unevenly, which overstates a layer's crowding. A real layer has disordered chains, domains and pinholes, and may rebuild the face, as thiolates do on Cu, Ag and Au by binding adatoms. The search started from the stated form of the head, with acidic protons free to move, so another form may be lower. No barrier to forming the layer, or to its falling apart, was calculated. The energies leave out the entropy that a gas loses on binding, and any solvent, so they don't by themselves say which density forms. ", "face": {"name": "bare rutile SnO₂(110)", "made": "The slab was cut from the bulk crystal, with 4 trilayers, of which the lowest 2 are held. Its back is bare and relaxed. It keeps the lattice constants of r²SCAN+rVV10, and was relaxed again in each layer's own cell.", "caveat": "Binding on this face changes with the number of layers. On the bare slab, split water is bound about 0.1 eV (6%) more weakly than with five or six."}, "molecule": {"formula": "C₈H₁₉N", "smiles": "NCCCCCCCC", "R": "octyl"}, "equation": "R–NH₂ → RNH₂*", "notation": "* marks what is on the face, and a negative energy is downhill from the clean face and the gas. A tilt is from the face's normal, and the thickness runs from the clean face's highest atom to each molecule's highest, both other than H, and is averaged over the cell's molecules. The change of work function is that of the vacuum level over the face, against that under the slab. It leaves out band bending.", "layers": [{"molecules_per_nm²": 4.66, "area_per_molecule_Å²": 21.5, "molecules_in_the_cell": 2, "k_points": "3×3", "energy_of_the_equation_per_molecule_eV": {"rev-vdW-DF2": -1.87, "r²SCAN+rVV10": -1.98, "optB88-vdW": -2.19, "BEEF-vdW": -1.55}, "energy_per_area_in_rev-vdW-DF2_eV_per_nm²": -8.7, "change_of_work_function_eV": {"rev-vdW-DF2": -2.09, "r²SCAN+rVV10": -2.14, "optB88-vdW": -2.1, "BEEF-vdW": -2.07}, "tilt_of_each_tail_degrees": [34, 29], "thickness_Å": 9.9, "gauche_bonds_within_the_cell's_tails": 0, "each_molecule's_bonds_to_the_face_Å": ["none", "N–Sn 2.25"], "packings_relaxed_with_the_potential": 239, "DFT's_other_packings_above_it_eV_per_molecule": [0.04, 0.05, 0.05], "notes_on_the_results": {"doubts": ["Not every molecule has a bond to the face, going by distances."]}}, {"molecules_per_nm²": 3.11, "area_per_molecule_Å²": 32.2, "molecules_in_the_cell": 2, "k_points": "2×3", "energy_of_the_equation_per_molecule_eV": {"rev-vdW-DF2": -2.34, "r²SCAN+rVV10": -2.56, "optB88-vdW": -2.68, "BEEF-vdW": -1.81}, "energy_per_area_in_rev-vdW-DF2_eV_per_nm²": -7.3, "change_of_work_function_eV": {"rev-vdW-DF2": -2.45, "r²SCAN+rVV10": -2.51, "optB88-vdW": -2.46, "BEEF-vdW": -2.45}, "tilt_of_each_tail_degrees": [59, 59], "thickness_Å": 6.2, "gauche_bonds_within_the_cell's_tails": 0, "each_molecule's_bonds_to_the_face_Å": ["N–Sn 2.28", "N–Sn 2.28"], "packings_relaxed_with_the_potential": 240, "DFT's_other_packings_above_it_eV_per_molecule": [0.02, 0.03]}, {"molecules_per_nm²": 2.33, "area_per_molecule_Å²": 42.9, "molecules_in_the_cell": 1, "k_points": "3×3", "energy_of_the_equation_per_molecule_eV": {"rev-vdW-DF2": -2.53, "r²SCAN+rVV10": -2.76, "optB88-vdW": -2.86, "BEEF-vdW": -2.03}, "energy_per_area_in_rev-vdW-DF2_eV_per_nm²": -5.9, "change_of_work_function_eV": {"rev-vdW-DF2": -2.2, "r²SCAN+rVV10": -2.26, "optB88-vdW": -2.2, "BEEF-vdW": -2.18}, "tilt_of_each_tail_degrees": [68], "thickness_Å": 4.8, "gauche_bonds_within_the_cell's_tails": 0, "each_molecule's_bonds_to_the_face_Å": ["N–Sn 2.26"], "packings_relaxed_with_the_potential": 238, "DFT's_other_packings_above_it_eV_per_molecule": [0.07, 0.11]}], "between_the_densities": {"molecules_per_nm²_with_the_lowest_energy_per_molecule": {"rev-vdW-DF2": 2.33, "r²SCAN+rVV10": 2.33, "optB88-vdW": 2.33, "BEEF-vdW": 2.33}, "one_density_is_within_0.05_eV_of_the_lowest_in_every_method": true, "energy_of_each_added_molecule_eV": {"from 2.33 to 3.11 per nm²": {"rev-vdW-DF2": -1.8, "r²SCAN+rVV10": -1.9, "optB88-vdW": -2.1, "BEEF-vdW": -1.1}, "from 3.11 to 4.66 per nm²": {"rev-vdW-DF2": -0.9, "r²SCAN+rVV10": -0.8, "optB88-vdW": -1.2, "BEEF-vdW": -1.0}}, "note": "An added molecule's energy is a small difference between two layers, which magnifies their errors several times."}, "structure_of_one_layer": {"molecules_per_nm²": 3.11, "cell_Å": [[-9.087, 1.833, 0.0], [1.224, -7.332, 0.0], [0.0, 0.0, 42.0]], "atoms_Å": ["O -4.55 0.92 1.00 held", "Sn -2.62 -1.83 2.57 held", "Sn -2.01 -5.50 2.16 held", "O -2.03 0.10 2.29 held", "O -3.22 -3.77 2.29 held", "O -4.55 0.92 3.62 held", "O -2.62 -1.83 4.56 held", "Sn -4.55 0.92 5.63 held", "Sn -3.93 -2.75 5.90 held", "O -2.76 -4.42 5.74 held", "O -1.26 -6.58 5.75 held", "O -2.62 -1.83 7.17 held", "O -4.54 0.97 7.76", "Sn -2.64 -1.81 9.28", "Sn -2.02 -5.48 9.13", "O -2.07 0.17 9.14", "O -3.20 -3.80 9.25", "O -4.55 0.87 10.45", "O -0.09 0.14 11.32", "Sn -4.60 0.97 12.51", "Sn -3.96 -2.71 12.72", "O -2.77 -4.40 12.47", "O -1.33 -6.49 12.82", "O -2.58 -1.91 13.99", "O -0.70 -4.58 1.00 held", "Sn -0.00 -0.00 2.57 held", "Sn 0.61 -3.67 2.16 held", "O -7.27 -3.56 2.29 held", "O -0.60 -1.94 2.29 held", "O -0.70 -4.58 3.62 held", "O -0.00 0.00 4.56 held", "Sn -0.70 -4.58 5.63 held", "Sn -1.31 -0.92 5.90 held", "O -0.14 -2.59 5.74 held", "O -7.72 -2.91 5.75 held", "O -0.00 -0.00 7.17 held", "O -0.75 -4.56 7.76", "Sn -0.02 0.03 9.28", "Sn 0.58 -3.66 9.02", "O -7.32 -3.50 9.11", "O -0.57 -1.97 9.23", "O -0.66 -4.60 10.46", "O -5.35 -3.55 11.32", "Sn -0.72 -4.53 12.54", "Sn -1.33 -0.86 12.75", "O -0.11 -2.54 12.48", "O -7.74 -2.80 12.78", "O 0.01 -0.01 14.01", "O -7.17 -0.92 1.00 held", "Sn -5.24 -3.67 2.57 held", "Sn -5.86 -0.00 2.16 held", "O -4.65 -1.73 2.29 held", "O -5.84 -5.60 2.29 held", "O -7.17 -0.92 3.62 held", "O -5.24 -3.67 4.56 held", "Sn -7.17 -0.92 5.63 held", "Sn -6.56 -4.58 5.90 held", "O -6.61 1.08 5.74 held", "O -5.10 -1.08 5.75 held", "O -5.24 -3.67 7.17 held", "O -7.19 -0.88 7.73", "Sn -5.27 -3.64 9.27", "Sn -5.85 0.03 9.01", "O -4.69 -1.66 9.12", "O -5.82 -5.64 9.22", "O -7.13 -0.97 10.32", "O -2.71 -1.70 11.33", "Sn -7.19 -0.90 12.29", "Sn -6.59 -4.55 12.75", "O -6.67 1.06 12.47", "O -5.20 -1.01 12.79", "O -5.17 -3.75 13.99", "N -3.82 -6.12 14.74", "C -2.91 -6.75 15.74", "C -3.51 -8.04 16.28", "C -2.49 -8.86 17.07", "C -3.06 -10.16 17.61", "C -2.01 -10.99 18.35", "C -2.55 -12.28 18.98", "C -1.47 -13.12 19.66", "C -2.01 -14.39 20.31", "H -4.76 -6.53 14.82", "H -4.00 -5.10 14.83", "H -2.72 -6.04 16.57", "H -1.95 -6.98 15.25", "H -4.39 -7.80 16.91", "H -3.86 -8.65 15.43", "H -2.09 -8.25 17.91", "H -1.64 -9.07 16.40", "H -3.90 -9.95 18.30", "H -3.49 -10.75 16.77", "H -1.19 -11.25 17.65", "H -1.55 -10.37 19.14", "H -3.06 -12.89 18.21", "H -3.33 -12.02 19.72", "H -0.95 -12.50 20.42", "H -0.70 -13.38 18.91", "H -2.53 -15.02 19.57", "H -2.73 -14.15 21.11", "H -1.20 -15.00 20.75", "N -0.97 -4.08 14.75", "C 0.10 -3.52 15.63", "C 1.13 -4.54 16.10", "C 0.54 -5.75 16.82", "C 1.60 -6.66 17.44", "C 1.01 -7.86 18.17", "C 2.05 -8.80 18.79", "C 1.44 -10.01 19.49", "C 2.48 -10.94 20.11", "H -1.40 -4.89 15.21", "H -1.70 -3.32 14.63", "H -0.40 -3.07 16.51", "H 0.57 -2.68 15.09", "H 1.76 -4.88 15.27", "H 1.81 -4.00 16.80", "H -0.03 -6.36 16.10", "H -0.16 -5.42 17.61", "H 2.27 -7.02 16.63", "H 2.23 -6.08 18.14", "H 0.32 -7.51 18.97", "H 0.38 -8.43 17.46", "H 2.67 -8.23 19.51", "H 2.74 -9.14 18.00", "H 0.83 -10.58 18.77", "H 0.74 -9.66 20.27", "H 3.06 -10.43 20.89", "H 3.19 -11.30 19.35", "H 2.01 -11.83 20.56"]}, "run_times": ["rev-vdW-DF2 relaxation of a molecule in VASP, with the learned potential PET-MAD-S choosing the steps, 2 runs (28 atoms): 209 to 240 s each on 32 vCPUs (AMD EPYC, Intel Xeon).", "single points of a molecule in VASP, in rev-vdW-DF2, optB88-vdW, BEEF-vdW (28 atoms): 288 s on 32 vCPUs (AMD EPYC).", "single points of a molecule in VASP, in r²SCAN+rVV10 (28 atoms): 267 s on 32 vCPUs (AMD EPYC).", "search over packings with the learned potential PET-MAD-S and D3, 12 runs (68 to 128 atoms): 251 to 854 s each on 32 vCPUs (AMD EPYC, Intel Xeon).", "rev-vdW-DF2 relaxation in VASP, with the learned potential PET-MAD-S choosing the steps, 13 runs (72 to 128 atoms): 509 to 930 s each on 32 vCPUs (AMD EPYC, Intel Xeon).", "rev-vdW-DF2 relaxation in VASP, with the learned potential PET-MAD-S choosing the steps, 4 runs (48 atoms): 531 to 831 s each on 16 vCPUs (AMD EPYC, Intel Xeon).", "single points in VASP, in rev-vdW-DF2, optB88-vdW, BEEF-vdW, 4 runs (72 to 128 atoms): 642 to 1,396 s each on 32 vCPUs (AMD EPYC, Intel Xeon).", "single points in VASP, in r²SCAN+rVV10, 6 runs (48 to 128 atoms): 1,171 to 3,481 s each on 32 vCPUs (AMD EPYC, Intel Xeon).", "single points in VASP, in rev-vdW-DF2, with spin, 3 runs (76 to 128 atoms): 618 to 821 s each on 32 vCPUs (AMD EPYC, Intel Xeon).", "single points in VASP, in rev-vdW-DF2, optB88-vdW, BEEF-vdW, 2 runs (48 atoms): 855 to 1,144 s each on 16 vCPUs (AMD EPYC, Intel Xeon).", "search over packings with the learned potential PET-MAD-S and D3, 6 runs (58 to 76 atoms): 226 to 434 s each on 16 vCPUs (AMD EPYC, Intel Xeon)."]}